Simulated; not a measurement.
{"material": "amorphous Ge₁₉Se₆₉.₇Te₁₁.₃", "family": "chalcogenide glasses", "design": {"Ge": 19, "As": 0, "Sb": 0, "Si": 0, "Ga": 0, "chalcogens": {"Se": 86, "Te": 14}}, "nominal_atomic_percent": {"Ge": 19, "Se": 69.66, "Te": 11.34}, "method": "One small cell of this glass, which a learned potential quenched from the melt. r²SCAN-D3 in the DFT code relaxed the atoms without spin, in a cell whose volume the potential had set, and HSE06 was run on the result. A gap lies between a cell's highest filled and lowest empty levels at Γ. The gap without tail states leaves about four orbitals per hundred atoms out of each band. The formation energy is from the elements' crystals, with no correction. The quench is many orders of magnitude faster than any real melt's, and the glass has no hydrogen or pores, so a deposited film may be denser or lighter. This composition may crystallise or unmix when it is really melted. In tests r²SCAN-D3 lowered the potential's resting cells by 20 to 75 meV/atom, so the potential's structures are approximate.", "check_against_measurements": "None of these values has been checked against measurements.", "atoms_in_the_cell": {"Ge": 15, "Se": 55, "Te": 9}, "shows_crystalline_order": false, "formation_energy_ev_per_atom": -0.08, "r2scan_gap_ev": 1.268, "r2scan_gap_without_tail_states_ev": 1.707, "hse06_gap_ev": 1.724, "hse06_gap_without_tail_states_ev": 2.264, "relaxation": {"converged": true, "steps": 20, "energy_change_ev": -2.55, "largest_force_left_ev_per_angstrom": 0.05}, "structure_from_the_learned_potential": {"cubic_cell_side_angstrom": 13.755, "positions_angstrom": {"Ge": [[3.471, 12.155, 6.625], [11.657, 5.639, 5.365], [0.241, 12.977, 12.988], [5.001, 3.338, 5.413], [1.896, 10.376, 12.541], [3.689, 7.955, 10.263], [8.001, 10.521, 12.221], [9.032, 0.231, 3.68], [5.209, 4.03, 0.093], [5.829, 10.9, 9.485], [7.437, 3.383, 2.809], [9.179, 11.785, 1.473], [3.927, 10.554, 4.018], [10.469, 3.301, 7.871], [0.546, 5.666, 2.783]], "Se": [[5.366, 5.192, 11.76], [2.162, 6.798, 4.142], [12.648, 4.225, 3.733], [4.061, 1.945, 13.609], [5.695, 9.099, 3.411], [1.932, 4.165, 1.513], [7.26, 5.653, 3.523], [5.503, 2.042, 7.346], [13.151, 2.461, 0.687], [4.692, 12.718, 4.675], [0.01, 12.284, 8.733], [3.046, 9.89, 6.133], [7.16, 10.045, 5.016], [5.971, 5.509, 5.476], [13.369, 10.687, 13.194], [8.442, 13.67, 5.964], [12.714, 10.739, 5.472], [7.333, 13.029, 2.288], [4.359, 7.243, 12.427], [0.711, 7.667, 5.772], [7.497, 3.5, 0.447], [1.875, 9.455, 10.334], [9.252, 9.414, 1.744], [11.917, 1.839, 6.672], [7.984, 8.205, 6.207], [9.609, 4.862, 6.326], [2.634, 3.654, 5.619], [12.733, 0.357, 11.294], [7.735, 8.772, 0.075], [10.853, 12.673, 2.897], [4.019, 5.26, 1.786], [9.591, 2.511, 3.324], [10.961, 7.614, 4.223], [1.659, 3.682, 11.526], [10.28, 8.748, 6.164], [2.206, 10.682, 2.35], [0.288, 0.357, 1.344], [11.631, 4.508, 9.578], [2.991, 6.055, 8.977], [2.741, 2.278, 9.999], [8.777, 2.108, 9.073], [5.627, 2.039, 3.529], [13.34, 5.972, 7.013], [0.41, 12.317, 4.53], [2.5, 12.668, 12.312], [1.078, 5.554, 10.204], [8.068, 11.401, 8.8], [5.751, 11.208, 11.838], [9.057, 9.757, 10.213], [13.571, 10.242, 7.645], [4.392, 12.658, 8.739], [5.454, 8.65, 8.833], [9.461, 12.259, 12.93], [3.164, 9.372, 0.56], [13.367, 7.331, 1.355]], "Te": [[11.313, 1.824, 12.793], [12.238, 5.684, 13.542], [9.563, 5.683, 10.501], [1.241, 13.707, 6.643], [10.734, 13.359, 7.032], [6.897, 3.744, 8.623], [1.954, 1.629, 4.313], [4.876, 1.586, 11.241], [10.942, 7.567, 11.953]]}}, "structure_relaxed_by_dft": {"cubic_cell_side_angstrom": 13.755, "positions_angstrom": {"Ge": [[3.66, 12.282, 6.528], [11.667, 5.83, 5.351], [0.241, 12.732, 12.927], [4.893, 3.488, 5.24], [1.96, 10.106, 12.719], [3.858, 7.812, 10.31], [8.107, 10.263, 12.075], [8.774, 0.273, 3.368], [5.115, 4.173, 0.252], [5.873, 10.885, 9.376], [7.55, 3.593, 2.708], [9.081, 11.74, 1.321], [3.954, 10.587, 3.911], [10.572, 3.186, 7.627], [0.691, 5.984, 2.864]], "Se": [[4.779, 4.877, 11.769], [2.177, 6.866, 4.51], [12.827, 4.438, 3.777], [4.374, 1.904, 0.258], [5.884, 9.375, 3.288], [1.873, 4.761, 1.197], [7.035, 5.8, 3.437], [5.1, 2.329, 7.334], [13.243, 2.155, 0.754], [4.836, 12.748, 4.531], [0.521, 12.788, 8.873], [3.041, 10.072, 6.039], [6.938, 10.206, 5.259], [6.075, 5.53, 5.556], [13.417, 10.433, 13.282], [8.123, 0.373, 5.655], [12.676, 10.978, 6.463], [7.185, 13.083, 1.858], [5.005, 7.315, 12.31], [0.508, 8.018, 5.722], [7.467, 4.215, 0.427], [1.744, 8.759, 10.774], [9.244, 9.403, 1.674], [11.8, 1.642, 6.279], [7.782, 8.317, 6.361], [9.667, 4.88, 6.242], [2.508, 3.601, 5.05], [12.615, 0.217, 11.403], [7.799, 8.593, 13.752], [10.62, 12.599, 2.903], [4.061, 5.476, 1.935], [9.628, 2.454, 2.836], [10.896, 7.818, 4.299], [1.291, 3.904, 11.468], [10.056, 8.772, 6.257], [2.158, 10.433, 2.371], [0.231, 13.749, 1.335], [12.03, 3.834, 9.392], [3.442, 5.893, 8.916], [2.038, 1.761, 10.904], [8.816, 2.126, 8.885], [5.784, 2.181, 3.43], [13.174, 6.459, 7.088], [0.128, 12.364, 5.034], [2.512, 12.367, 12.266], [1.285, 5.099, 9.461], [8.136, 11.331, 8.78], [5.843, 11.031, 11.74], [8.958, 9.48, 9.981], [0.425, 10.55, 8.25], [4.533, 12.721, 8.692], [5.186, 8.769, 8.6], [9.584, 11.975, 12.765], [3.186, 9.032, 0.706], [13.153, 7.686, 1.796]], "Te": [[11.219, 1.438, 13.203], [11.787, 5.948, 0.523], [10.267, 5.312, 10.615], [1.523, 0.234, 6.568], [10.333, 13.342, 6.569], [6.783, 3.596, 8.743], [2.077, 1.425, 3.884], [4.529, 1.867, 11.477], [11.741, 7.225, 11.768]]}}, "run_times": ["a learned potential's quench at 0.5 K/ps in LAMMPS, 4 melts to a run, 4 runs (399 to 401 atoms): 5,923 to 7,379 s each on 4 vCPUs (AMD EPYC).", "a learned potential's quench of 6 small cells in LAMMPS (79 atoms): 308 s on 4 vCPUs (AMD EPYC).", "r²SCAN-D3 relaxation, 6 runs (79 atoms): 323 to 891 s each on 16 vCPUs (AMD EPYC).", "r²SCAN-D3 single point, 6 runs (79 atoms): 10 to 37 s each on 16 vCPUs (AMD EPYC, Intel Xeon).", "HSE06 single point, 6 runs (79 atoms): 30 to 80 s each on 16 vCPUs (AMD EPYC, Intel Xeon)."]}